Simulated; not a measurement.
{"film": "VSi2", "about": "The clean faces of a conductor for atomic layer deposition.", "method": "Plane-wave PAW DFT, with no Hubbard U or spin–orbit coupling. rev-vdW-DF2 made the structures, and the other functionals are single points on those. Each energy had a search for lower electronic states, and is extrapolated to no smearing. optB88-vdW is close kin to rev-vdW-DF2, so their agreement shows little, and RPBE has no dispersion, which leaves layered and molecular crystals strained or unbound. Each slab is at least 12 Å thick, with the same ending on both sides and its middle held, and was shaken and relaxed in the face's smallest cell, so no larger reconstruction was searched. optB88-vdW and RPBE have spin on a slab only where rev-vdW-DF2 found a moment. Only up to nine faces with the smallest cells were tried, and none whose two sides can't be alike. Surface energies are at the middle of the range of chemical potentials, whose limits are where the film lies beside its neighbours among the solids that were calculated, by each functional's static energies. The indices are those of a cell with sides of 4.561, 4.561 and 6.356 Å.", "lab_check": "These surface energies and work functions haven't been checked against measurements.", "crystal_in_rev-vdW-DF2": {"space_group": "P6_222 (180)", "cell_of_the_indices": {"a_Å": 4.561, "b_Å": 4.561, "c_Å": 6.356, "alpha": 90.0, "beta": 90.0, "gamma": 120.0}}, "Si-poor_and_rich_neighbours": {"rev-vdW-DF2": ["V5Si3", "Si"], "r²SCAN+rVV10": ["V5Si3", "Si"], "optB88-vdW": ["V5Si3", "Si"], "RPBE": ["V5Si3", "Si"]}, "faces": [{"face": "(11-21), ending 3", "outer_planes_as_cut_with_their_depths_in_Å": "VSi2 0.0; VSi2 0.4; VSi 0.7; Si 0.8", "cell_in_Å²": 53.3, "surface_energy_in_J/m²": {"rev-vdW-DF2": 2.15, "r²SCAN+rVV10": 2.3, "optB88-vdW": 1.96, "RPBE": 1.76}, "work_function_in_eV": {"rev-vdW-DF2": 4.61, "r²SCAN+rVV10": 4.52, "optB88-vdW": 4.61, "RPBE": 4.3}, "largest_move_in_rev-vdW-DF2_in_Å": 0.28, "magnetic_in": ["r²SCAN+rVV10"]}, {"face": "(10-12), ending 6", "outer_planes_as_cut_with_their_depths_in_Å": "Si2 0.0; Si 0.4; VSi 0.8; V 1.2", "cell_in_Å²": 46.3, "surface_energy_in_J/m²": {"rev-vdW-DF2": 2.16, "r²SCAN+rVV10": 2.35, "optB88-vdW": 1.98, "RPBE": 1.81}, "rev-vdW-DF2_at_the_Si-poor_and_rich_limits": [2.22, 2.11], "work_function_in_eV": {"rev-vdW-DF2": 4.91, "r²SCAN+rVV10": 4.87, "optB88-vdW": 4.92, "RPBE": 4.66}, "largest_move_in_rev-vdW-DF2_in_Å": 0.17}, {"face": "(10-10), ending 6", "outer_planes_as_cut_with_their_depths_in_Å": "Si2 0.0; Si 0.6; V2 1.3; Si 2.0", "cell_in_Å²": 29.0, "surface_energy_in_J/m²": {"rev-vdW-DF2": 2.19, "r²SCAN+rVV10": 2.37, "optB88-vdW": 2.03, "RPBE": 1.86}, "rev-vdW-DF2_at_the_Si-poor_and_rich_limits": [2.27, 2.11], "work_function_in_eV": {"rev-vdW-DF2": 4.56, "r²SCAN+rVV10": 4.51, "optB88-vdW": 4.58, "RPBE": 4.31}, "largest_move_in_rev-vdW-DF2_in_Å": 0.24, "magnetic_in": ["r²SCAN+rVV10"]}, {"face": "(11-20), ending 2", "outer_planes_as_cut_with_their_depths_in_Å": "V2Si2 0.0; Si2 0.1; VSi2 1.2; V2Si4 2.3", "cell_in_Å²": 50.2, "surface_energy_in_J/m²": {"rev-vdW-DF2": 2.25, "r²SCAN+rVV10": 2.41, "optB88-vdW": 2.06, "RPBE": 1.86}, "work_function_in_eV": {"rev-vdW-DF2": 4.46, "r²SCAN+rVV10": 4.37, "optB88-vdW": 4.47, "RPBE": 4.14}, "largest_move_in_rev-vdW-DF2_in_Å": 0.16, "magnetic_in": ["r²SCAN+rVV10"]}, {"face": "(10-11), ending 1", "outer_planes_as_cut_with_their_depths_in_Å": "Si 0.0; Si2 0.6; Si 1.2; VSi 1.7", "cell_in_Å²": 34.1, "surface_energy_in_J/m²": {"rev-vdW-DF2": 2.26, "r²SCAN+rVV10": 2.51, "optB88-vdW": 2.1, "RPBE": 1.92}, "rev-vdW-DF2_at_the_Si-poor_and_rich_limits": [2.4, 2.11], "work_function_in_eV": {"rev-vdW-DF2": 5.14, "r²SCAN+rVV10": 5.12, "optB88-vdW": 5.16, "RPBE": 4.9}, "largest_move_in_rev-vdW-DF2_in_Å": 0.18}, {"face": "(10-11), ending 2", "outer_planes_as_cut_with_their_depths_in_Å": "Si2 0.0; Si 0.6; VSi 1.1; V 1.7", "cell_in_Å²": 34.1, "surface_energy_in_J/m²": {"rev-vdW-DF2": 2.26, "r²SCAN+rVV10": 2.5, "optB88-vdW": 2.08, "RPBE": 1.92}, "rev-vdW-DF2_at_the_Si-poor_and_rich_limits": [2.34, 2.19], "work_function_in_eV": {"rev-vdW-DF2": 5.12, "r²SCAN+rVV10": 5.1, "optB88-vdW": 5.14, "RPBE": 4.89}, "largest_move_in_rev-vdW-DF2_in_Å": 0.19}, {"face": "(10-12), ending 5", "outer_planes_as_cut_with_their_depths_in_Å": "Si 0.0; Si2 0.4; Si 0.9; Si 1.2", "cell_in_Å²": 46.3, "surface_energy_in_J/m²": {"rev-vdW-DF2": 2.27, "r²SCAN+rVV10": 2.48, "optB88-vdW": 2.1, "RPBE": 1.93}, "rev-vdW-DF2_at_the_Si-poor_and_rich_limits": [2.37, 2.16], "work_function_in_eV": {"rev-vdW-DF2": 5.1, "r²SCAN+rVV10": 5.08, "optB88-vdW": 5.12, "RPBE": 4.86}, "largest_move_in_rev-vdW-DF2_in_Å": 0.28}, {"face": "(10-13), ending 6", "outer_planes_as_cut_with_their_depths_in_Å": "Si 0.0; Si2 0.3; V 0.6; Si2 0.9", "cell_in_Å²": 61.3, "surface_energy_in_J/m²": {"rev-vdW-DF2": 2.31, "r²SCAN+rVV10": 2.51, "optB88-vdW": 2.13, "RPBE": 1.93}, "rev-vdW-DF2_at_the_Si-poor_and_rich_limits": [2.39, 2.23], "work_function_in_eV": {"rev-vdW-DF2": 4.86, "r²SCAN+rVV10": 4.82, "optB88-vdW": 4.88, "RPBE": 4.61}, "largest_move_in_rev-vdW-DF2_in_Å": 0.18, "magnetic_in": ["r²SCAN+rVV10"]}, {"face": "(11-22), ending 3", "outer_planes_as_cut_with_their_depths_in_Å": "VSi2 0.0; VSi2 0.3; VSi 0.6; Si 0.7", "cell_in_Å²": 61.8, "surface_energy_in_J/m²": {"rev-vdW-DF2": 2.35, "r²SCAN+rVV10": 2.53, "optB88-vdW": 2.15, "RPBE": 1.97}, "work_function_in_eV": {"rev-vdW-DF2": 4.74, "r²SCAN+rVV10": 4.66, "optB88-vdW": 4.74, "RPBE": 4.43}, "largest_move_in_rev-vdW-DF2_in_Å": 0.25, "magnetic_in": ["r²SCAN+rVV10"]}, {"face": "(0001)", "outer_planes_as_cut_with_their_depths_in_Å": "VSi2 0.0; VSi2 2.1; VSi2 4.2; VSi2 6.4", "cell_in_Å²": 18.0, "surface_energy_in_J/m²": {"rev-vdW-DF2": 2.36, "r²SCAN+rVV10": 2.36, "optB88-vdW": 2.18, "RPBE": 1.9}, "work_function_in_eV": {"rev-vdW-DF2": 4.37, "r²SCAN+rVV10": 4.19, "optB88-vdW": 4.36, "RPBE": 4.03}, "largest_move_in_rev-vdW-DF2_in_Å": 0.1, "largest_moment_in_rev-vdW-DF2_in_μB": 0.92, "magnetic_in": ["rev-vdW-DF2", "r²SCAN+rVV10", "optB88-vdW", "RPBE"]}, {"face": "(10-10), ending 3", "outer_planes_as_cut_with_their_depths_in_Å": "Si 0.0; Si2 0.6; V 1.3; Si2 1.9", "cell_in_Å²": 29.0, "surface_energy_in_J/m²": {"rev-vdW-DF2": 2.39, "r²SCAN+rVV10": 2.63, "optB88-vdW": 2.27, "RPBE": 2.06}, "rev-vdW-DF2_at_the_Si-poor_and_rich_limits": [2.56, 2.23], "work_function_in_eV": {"rev-vdW-DF2": 4.7, "r²SCAN+rVV10": 4.65, "optB88-vdW": 4.72, "RPBE": 4.46}, "largest_move_in_rev-vdW-DF2_in_Å": 0.17}, {"face": "(11-20), ending 1", "outer_planes_as_cut_with_their_depths_in_Å": "VSi2 0.0; V2Si2 1.1; Si2 1.2; VSi2 2.3", "cell_in_Å²": 50.2, "surface_energy_in_J/m²": {"rev-vdW-DF2": 2.4, "r²SCAN+rVV10": 2.56, "optB88-vdW": 2.19, "RPBE": 2.01}, "work_function_in_eV": {"rev-vdW-DF2": 4.55, "r²SCAN+rVV10": 4.49, "optB88-vdW": 4.55, "RPBE": 4.23}, "largest_move_in_rev-vdW-DF2_in_Å": 0.19, "magnetic_in": ["r²SCAN+rVV10"]}, {"face": "(11-22), ending 1", "outer_planes_as_cut_with_their_depths_in_Å": "VSi2 0.0; VSi2 0.3; VSi 1.5; Si 1.6", "cell_in_Å²": 61.8, "surface_energy_in_J/m²": {"rev-vdW-DF2": 2.4, "r²SCAN+rVV10": 2.56, "optB88-vdW": 2.18, "RPBE": 1.99}, "work_function_in_eV": {"rev-vdW-DF2": 4.57, "r²SCAN+rVV10": 4.52, "optB88-vdW": 4.58, "RPBE": 4.25}, "largest_move_in_rev-vdW-DF2_in_Å": 0.24, "magnetic_in": ["r²SCAN+rVV10"]}, {"face": "(10-10), ending 4", "outer_planes_as_cut_with_their_depths_in_Å": "Si2 0.0; V 0.6; Si2 1.3; Si 1.9", "cell_in_Å²": 29.0, "surface_energy_in_J/m²": {"rev-vdW-DF2": 2.42, "r²SCAN+rVV10": 2.64, "optB88-vdW": 2.24, "RPBE": 2.07}, "rev-vdW-DF2_at_the_Si-poor_and_rich_limits": [2.5, 2.33], "work_function_in_eV": {"rev-vdW-DF2": 4.9, "r²SCAN+rVV10": 4.84, "optB88-vdW": 4.91, "RPBE": 4.64}, "largest_move_in_rev-vdW-DF2_in_Å": 0.25, "magnetic_in": ["r²SCAN+rVV10"]}, {"face": "(10-11), ending 6", "outer_planes_as_cut_with_their_depths_in_Å": "VSi 0.0; Si 0.5; Si2 1.1; Si 1.7", "cell_in_Å²": 34.1, "surface_energy_in_J/m²": {"rev-vdW-DF2": 2.42, "r²SCAN+rVV10": 2.6, "optB88-vdW": 2.24, "RPBE": 2.04}, "rev-vdW-DF2_at_the_Si-poor_and_rich_limits": [2.49, 2.35], "work_function_in_eV": {"rev-vdW-DF2": 4.41, "r²SCAN+rVV10": 4.36, "optB88-vdW": 4.42, "RPBE": 4.07}, "largest_move_in_rev-vdW-DF2_in_Å": 0.33, "magnetic_in": ["r²SCAN+rVV10"]}, {"face": "(10-11), ending 3", "outer_planes_as_cut_with_their_depths_in_Å": "Si 0.0; VSi 0.5; V 1.1; VSi 1.7", "cell_in_Å²": 34.1, "surface_energy_in_J/m²": {"rev-vdW-DF2": 2.44, "r²SCAN+rVV10": 2.61, "optB88-vdW": 2.19, "RPBE": 2.03}, "rev-vdW-DF2_at_the_Si-poor_and_rich_limits": [2.36, 2.51], "work_function_in_eV": {"rev-vdW-DF2": 4.77, "r²SCAN+rVV10": 4.71, "optB88-vdW": 4.78, "RPBE": 4.47}, "largest_move_in_rev-vdW-DF2_in_Å": 0.2, "magnetic_in": ["r²SCAN+rVV10"]}, {"face": "(10-13), ending 3", "outer_planes_as_cut_with_their_depths_in_Å": "Si2 0.0; Si 0.3; V2 0.6; Si 1.0", "cell_in_Å²": 61.3, "surface_energy_in_J/m²": {"rev-vdW-DF2": 2.44, "r²SCAN+rVV10": 2.63, "optB88-vdW": 2.24, "RPBE": 2.06}, "rev-vdW-DF2_at_the_Si-poor_and_rich_limits": [2.48, 2.41], "work_function_in_eV": {"rev-vdW-DF2": 4.98, "r²SCAN+rVV10": 4.93, "optB88-vdW": 4.99, "RPBE": 4.7}, "largest_move_in_rev-vdW-DF2_in_Å": 0.4, "magnetic_in": ["r²SCAN+rVV10"]}, {"face": "(20-21), ending 1", "outer_planes_as_cut_with_their_depths_in_Å": "VSi2 0.0; Si 0.6; VSi 0.7; VSi2 1.3", "cell_in_Å²": 60.7, "surface_energy_in_J/m²": {"rev-vdW-DF2": 2.45, "r²SCAN+rVV10": 2.62, "optB88-vdW": 2.24, "RPBE": 2.06}, "work_function_in_eV": {"rev-vdW-DF2": 4.34, "r²SCAN+rVV10": 4.25, "optB88-vdW": 4.35, "RPBE": 4.01}, "largest_move_in_rev-vdW-DF2_in_Å": 0.31, "magnetic_in": ["r²SCAN+rVV10"]}, {"face": "(20-21), ending 2", "outer_planes_as_cut_with_their_depths_in_Å": "VSi2 0.0; V 0.6; Si2 0.7; Si 1.2", "cell_in_Å²": 60.7, "surface_energy_in_J/m²": {"rev-vdW-DF2": 2.5, "r²SCAN+rVV10": 2.68, "optB88-vdW": 2.29, "RPBE": 2.11}, "work_function_in_eV": {"rev-vdW-DF2": 4.64, "r²SCAN+rVV10": 4.55, "optB88-vdW": 4.65, "RPBE": 4.33}, "largest_move_in_rev-vdW-DF2_in_Å": 0.2, "magnetic_in": ["r²SCAN+rVV10"]}, {"face": "(10-13), ending 1", "outer_planes_as_cut_with_their_depths_in_Å": "Si2 0.0; V 0.3; Si2 0.6; Si 0.9", "cell_in_Å²": 61.3, "surface_energy_in_J/m²": {"rev-vdW-DF2": 2.51, "r²SCAN+rVV10": 2.7, "optB88-vdW": 2.32, "RPBE": 2.12}, "rev-vdW-DF2_at_the_Si-poor_and_rich_limits": [2.55, 2.47], "work_function_in_eV": {"rev-vdW-DF2": 4.59, "r²SCAN+rVV10": 4.53, "optB88-vdW": 4.6, "RPBE": 4.29}, "largest_move_in_rev-vdW-DF2_in_Å": 0.26, "magnetic_in": ["r²SCAN+rVV10"]}, {"face": "(11-22), ending 2", "outer_planes_as_cut_with_their_depths_in_Å": "VSi2 0.0; Si 1.2; VSi 1.3; VSi2 1.6", "cell_in_Å²": 61.8, "surface_energy_in_J/m²": {"rev-vdW-DF2": 2.53, "r²SCAN+rVV10": 2.7, "optB88-vdW": 2.31, "RPBE": 2.12}, "work_function_in_eV": {"rev-vdW-DF2": 4.62, "r²SCAN+rVV10": 4.56, "optB88-vdW": 4.63, "RPBE": 4.31}, "largest_move_in_rev-vdW-DF2_in_Å": 0.29, "magnetic_in": ["r²SCAN+rVV10"]}, {"face": "(20-21), ending 3", "outer_planes_as_cut_with_their_depths_in_Å": "VSi2 0.0; VSi2 0.6; Si 1.2; VSi 1.3", "cell_in_Å²": 60.7, "surface_energy_in_J/m²": {"rev-vdW-DF2": 2.56, "r²SCAN+rVV10": 2.71, "optB88-vdW": 2.35, "RPBE": 2.16}, "work_function_in_eV": {"rev-vdW-DF2": 4.54, "r²SCAN+rVV10": 4.43, "optB88-vdW": 4.55, "RPBE": 4.2}, "largest_move_in_rev-vdW-DF2_in_Å": 0.26, "largest_moment_in_rev-vdW-DF2_in_μB": 0.46, "magnetic_in": ["rev-vdW-DF2", "r²SCAN+rVV10", "optB88-vdW", "RPBE"]}, {"face": "(10-12), ending 4", "outer_planes_as_cut_with_their_depths_in_Å": "VSi 0.0; Si 0.4; Si2 0.8; Si 1.3", "cell_in_Å²": 46.3, "surface_energy_in_J/m²": {"rev-vdW-DF2": 2.66, "r²SCAN+rVV10": 2.87, "optB88-vdW": 2.46, "RPBE": 2.27}, "rev-vdW-DF2_at_the_Si-poor_and_rich_limits": [2.71, 2.61], "work_function_in_eV": {"rev-vdW-DF2": 4.6, "r²SCAN+rVV10": 4.59, "optB88-vdW": 4.61, "RPBE": 4.26}, "largest_move_in_rev-vdW-DF2_in_Å": 0.28, "magnetic_in": ["r²SCAN+rVV10"]}, {"face": "(10-13), ending 2", "outer_planes_as_cut_with_their_depths_in_Å": "V 0.0; Si2 0.3; Si 0.6; V2 0.9", "cell_in_Å²": 61.3, "surface_energy_in_J/m²": {"rev-vdW-DF2": 2.67, "r²SCAN+rVV10": 2.84, "optB88-vdW": 2.43, "RPBE": 2.27}, "rev-vdW-DF2_at_the_Si-poor_and_rich_limits": [2.63, 2.71], "work_function_in_eV": {"rev-vdW-DF2": 4.61, "r²SCAN+rVV10": 4.52, "optB88-vdW": 4.62, "RPBE": 4.28}, "largest_move_in_rev-vdW-DF2_in_Å": 0.55, "magnetic_in": ["r²SCAN+rVV10"]}, {"face": "(10-10), ending 5", "outer_planes_as_cut_with_their_depths_in_Å": "V 0.0; Si2 0.6; Si 1.3; V2 2.0", "cell_in_Å²": 29.0, "surface_energy_in_J/m²": {"rev-vdW-DF2": 2.73, "r²SCAN+rVV10": 2.86, "optB88-vdW": 2.47, "RPBE": 2.32}, "rev-vdW-DF2_at_the_Si-poor_and_rich_limits": [2.64, 2.81], "work_function_in_eV": {"rev-vdW-DF2": 4.06, "r²SCAN+rVV10": 3.89, "optB88-vdW": 4.07, "RPBE": 3.68}, "largest_move_in_rev-vdW-DF2_in_Å": 0.24, "largest_moment_in_rev-vdW-DF2_in_μB": 0.69, "magnetic_in": ["rev-vdW-DF2", "r²SCAN+rVV10", "optB88-vdW", "RPBE"]}, {"face": "(11-21), ending 1", "outer_planes_as_cut_with_their_depths_in_Å": "VSi2 0.0; Si 0.3; VSi 0.4; VSi2 1.8", "cell_in_Å²": 53.3, "surface_energy_in_J/m²": {"rev-vdW-DF2": 2.74, "r²SCAN+rVV10": 2.92, "optB88-vdW": 2.52, "RPBE": 2.33}, "work_function_in_eV": {"rev-vdW-DF2": 4.59, "r²SCAN+rVV10": 4.52, "optB88-vdW": 4.6, "RPBE": 4.27}, "largest_move_in_rev-vdW-DF2_in_Å": 0.15, "magnetic_in": ["r²SCAN+rVV10"]}, {"face": "(11-21), ending 2", "outer_planes_as_cut_with_their_depths_in_Å": "VSi2 0.0; Si 1.4; VSi 1.5; VSi2 1.8", "cell_in_Å²": 53.3, "surface_energy_in_J/m²": {"rev-vdW-DF2": 2.74, "r²SCAN+rVV10": 2.89, "optB88-vdW": 2.52, "RPBE": 2.33}, "work_function_in_eV": {"rev-vdW-DF2": 4.61, "r²SCAN+rVV10": 4.51, "optB88-vdW": 4.62, "RPBE": 4.31}, "largest_move_in_rev-vdW-DF2_in_Å": 0.28, "largest_moment_in_rev-vdW-DF2_in_μB": 1.39, "magnetic_in": ["rev-vdW-DF2", "r²SCAN+rVV10", "optB88-vdW", "RPBE"]}, {"face": "(10-12), ending 1", "outer_planes_as_cut_with_their_depths_in_Å": "Si 0.0; VSi 0.4; V 0.8; VSi 1.2", "cell_in_Å²": 46.3, "surface_energy_in_J/m²": {"rev-vdW-DF2": 2.81, "r²SCAN+rVV10": 2.98, "optB88-vdW": 2.57, "RPBE": 2.39}, "rev-vdW-DF2_at_the_Si-poor_and_rich_limits": [2.75, 2.86], "work_function_in_eV": {"rev-vdW-DF2": 4.51, "r²SCAN+rVV10": 4.47, "optB88-vdW": 4.52, "RPBE": 4.2}, "largest_move_in_rev-vdW-DF2_in_Å": 0.21, "largest_moment_in_rev-vdW-DF2_in_μB": 0.33, "magnetic_in": ["rev-vdW-DF2", "r²SCAN+rVV10", "optB88-vdW", "RPBE"]}, {"face": "(10-10), ending 1", "outer_planes_as_cut_with_their_depths_in_Å": "Si 0.0; V2 0.7; Si 1.4; Si2 2.0", "cell_in_Å²": 29.0, "surface_energy_in_J/m²": {"rev-vdW-DF2": 2.83, "r²SCAN+rVV10": 2.95, "optB88-vdW": 2.58, "RPBE": 2.39}, "rev-vdW-DF2_at_the_Si-poor_and_rich_limits": [2.75, 2.91], "work_function_in_eV": {"rev-vdW-DF2": 4.53, "r²SCAN+rVV10": 4.37, "optB88-vdW": 4.53, "RPBE": 4.16}, "largest_move_in_rev-vdW-DF2_in_Å": 0.13, "largest_moment_in_rev-vdW-DF2_in_μB": 0.3, "magnetic_in": ["rev-vdW-DF2", "r²SCAN+rVV10", "optB88-vdW", "RPBE"]}, {"face": "(10-13), ending 4", "outer_planes_as_cut_with_their_depths_in_Å": "Si 0.0; V2 0.3; Si 0.7; Si2 1.0", "cell_in_Å²": 61.3, "surface_energy_in_J/m²": {"rev-vdW-DF2": 2.87, "r²SCAN+rVV10": 3.06, "optB88-vdW": 2.64, "RPBE": 2.45}, "rev-vdW-DF2_at_the_Si-poor_and_rich_limits": [2.83, 2.91], "work_function_in_eV": {"rev-vdW-DF2": 4.24, "r²SCAN+rVV10": 4.17, "optB88-vdW": 4.25, "RPBE": 3.87}, "largest_move_in_rev-vdW-DF2_in_Å": 0.22, "magnetic_in": ["r²SCAN+rVV10"]}, {"face": "(10-11), ending 4", "outer_planes_as_cut_with_their_depths_in_Å": "VSi 0.0; V 0.6; VSi 1.1; Si 1.7", "cell_in_Å²": 34.1, "surface_energy_in_J/m²": {"rev-vdW-DF2": 2.88, "r²SCAN+rVV10": 3.0, "optB88-vdW": 2.6, "RPBE": 2.44}, "rev-vdW-DF2_at_the_Si-poor_and_rich_limits": [2.74, 3.03], "work_function_in_eV": {"rev-vdW-DF2": 4.28, "r²SCAN+rVV10": 4.17, "optB88-vdW": 4.29, "RPBE": 3.91}, "largest_move_in_rev-vdW-DF2_in_Å": 0.26, "largest_moment_in_rev-vdW-DF2_in_μB": 0.64, "magnetic_in": ["rev-vdW-DF2", "r²SCAN+rVV10", "optB88-vdW", "RPBE"]}, {"face": "(10-13), ending 5", "outer_planes_as_cut_with_their_depths_in_Å": "V2 0.0; Si 0.3; Si2 0.6; V 0.9", "cell_in_Å²": 61.3, "surface_energy_in_J/m²": {"rev-vdW-DF2": 2.91, "r²SCAN+rVV10": 3.04, "optB88-vdW": 2.66, "RPBE": 2.47}, "rev-vdW-DF2_at_the_Si-poor_and_rich_limits": [2.83, 2.99], "work_function_in_eV": {"rev-vdW-DF2": 4.01, "r²SCAN+rVV10": 4.0, "optB88-vdW": 4.02, "RPBE": 3.64}, "largest_move_in_rev-vdW-DF2_in_Å": 0.22, "largest_moment_in_rev-vdW-DF2_in_μB": 0.42, "magnetic_in": ["rev-vdW-DF2", "r²SCAN+rVV10", "optB88-vdW", "RPBE"]}, {"face": "(10-12), ending 3", "outer_planes_as_cut_with_their_depths_in_Å": "V 0.0; VSi 0.4; Si 0.8; Si2 1.2", "cell_in_Å²": 46.3, "surface_energy_in_J/m²": {"rev-vdW-DF2": 2.94, "r²SCAN+rVV10": 3.11, "optB88-vdW": 2.69, "RPBE": 2.53}, "rev-vdW-DF2_at_the_Si-poor_and_rich_limits": [2.89, 2.99], "work_function_in_eV": {"rev-vdW-DF2": 4.3, "r²SCAN+rVV10": 4.17, "optB88-vdW": 4.31, "RPBE": 3.93}, "largest_move_in_rev-vdW-DF2_in_Å": 0.54, "largest_moment_in_rev-vdW-DF2_in_μB": 0.68, "magnetic_in": ["rev-vdW-DF2", "r²SCAN+rVV10", "optB88-vdW", "RPBE"]}, {"face": "(10-11), ending 5", "outer_planes_as_cut_with_their_depths_in_Å": "V 0.0; VSi 0.6; Si 1.1; Si2 1.7", "cell_in_Å²": 34.1, "surface_energy_in_J/m²": {"rev-vdW-DF2": 3.02, "r²SCAN+rVV10": 3.09, "optB88-vdW": 2.77, "RPBE": 2.58}, "rev-vdW-DF2_at_the_Si-poor_and_rich_limits": [2.95, 3.09], "work_function_in_eV": {"rev-vdW-DF2": 3.97, "r²SCAN+rVV10": 3.88, "optB88-vdW": 3.98, "RPBE": 3.56}, "largest_move_in_rev-vdW-DF2_in_Å": 0.31, "largest_moment_in_rev-vdW-DF2_in_μB": 1.12, "magnetic_in": ["rev-vdW-DF2", "r²SCAN+rVV10", "optB88-vdW", "RPBE"]}, {"face": "(10-12), ending 2", "outer_planes_as_cut_with_their_depths_in_Å": "VSi 0.0; V 0.4; VSi 0.8; Si 1.2", "cell_in_Å²": 46.3, "surface_energy_in_J/m²": {"rev-vdW-DF2": 3.09, "r²SCAN+rVV10": 3.2, "optB88-vdW": 2.82, "RPBE": 2.64}, "rev-vdW-DF2_at_the_Si-poor_and_rich_limits": [2.99, 3.2], "work_function_in_eV": {"rev-vdW-DF2": 4.24, "r²SCAN+rVV10": 4.19, "optB88-vdW": 4.26, "RPBE": 3.87}, "largest_move_in_rev-vdW-DF2_in_Å": 0.25, "largest_moment_in_rev-vdW-DF2_in_μB": 1.28, "magnetic_in": ["rev-vdW-DF2", "r²SCAN+rVV10", "optB88-vdW", "RPBE"]}, {"face": "(10-10), ending 2", "outer_planes_as_cut_with_their_depths_in_Å": "V2 0.0; Si 0.7; Si2 1.3; V 2.0", "cell_in_Å²": 29.0, "surface_energy_in_J/m²": {"rev-vdW-DF2": 3.38, "r²SCAN+rVV10": 3.45, "optB88-vdW": 3.09, "RPBE": 2.9}, "rev-vdW-DF2_at_the_Si-poor_and_rich_limits": [3.21, 3.55], "work_function_in_eV": {"rev-vdW-DF2": 4.01, "r²SCAN+rVV10": 3.89, "optB88-vdW": 4.01, "RPBE": 3.58}, "largest_move_in_rev-vdW-DF2_in_Å": 0.17, "largest_moment_in_rev-vdW-DF2_in_μB": 0.78, "magnetic_in": ["rev-vdW-DF2", "r²SCAN+rVV10", "optB88-vdW", "RPBE"]}], "lowest": {"rev-vdW-DF2": "(11-21), ending 3", "r²SCAN+rVV10": "(11-21), ending 3", "optB88-vdW": "(11-21), ending 3", "RPBE": "(11-21), ending 3"}, "lowest_slab_in_rev-vdW-DF2": {"cell": {"a_Å": 7.823, "b_Å": 7.9, "c_Å": 27.0, "alpha": 90.0, "beta": 90.0, "gamma": 120.327}, "fractional_positions": "Si 0.3914 0.1051 0.2217; V 0.3961 0.4435 0.2297; Si 0.4016 0.7758 0.2258; V 0.7315 0.3749 0.2394; Si 0.7551 0.7013 0.2337; Si 0.7388 0.0651 0.2331; Si 0.0991 0.1313 0.2465; V 0.1014 0.7982 0.2527; Si 0.0925 0.4695 0.2443; Si 0.5112 0.6739 0.3014; V 0.5041 0.0006 0.3043; Si 0.5042 0.3309 0.3055; V 0.8638 0.9361 0.3129; Si 0.8592 0.2689 0.3138; Si 0.8552 0.5915 0.3163; Si 0.2063 0.6794 0.3265; V 0.2108 0.3548 0.3281; Si 0.2104 0.0220 0.3298; Si 0.6208 0.2268 0.3819; V 0.6203 0.5595 0.3830; Si 0.6223 0.8919 0.3823; V 0.9732 0.4865 0.3957; Si 0.9730 0.8230 0.3953; Si 0.9729 0.1509 0.3950; Si 0.3235 0.2427 0.4078; V 0.3251 0.9122 0.4087; Si 0.3261 0.5821 0.4090; Si 0.7333 0.7851 0.4607; V 0.7346 0.1173 0.4616; Si 0.7358 0.4494 0.4625; V 0.0869 0.0435 0.4749; Si 0.0869 0.3804 0.4749; Si 0.0869 0.7065 0.4749; Si 0.4380 0.8005 0.4872; V 0.4393 0.4696 0.4881; Si 0.4405 0.1387 0.4890; Si 0.8478 0.3429 0.5407; V 0.8487 0.6740 0.5411; Si 0.8503 0.0061 0.5419; V 0.2007 0.6002 0.5541; Si 0.2009 0.9369 0.5545; Si 0.2009 0.2649 0.5547; Si 0.5516 0.3565 0.5674; V 0.5536 0.0261 0.5667; Si 0.5531 0.6929 0.5678; Si 0.9635 0.8984 0.6199; V 0.9632 0.2309 0.6216; Si 0.9676 0.5600 0.6232; V 0.3101 0.1591 0.6368; Si 0.3147 0.4965 0.6359; Si 0.3187 0.8232 0.6334; Si 0.6697 0.9135 0.6443; V 0.6698 0.5834 0.6455; Si 0.6627 0.2495 0.6483; Si 0.0814 0.4639 0.7054; V 0.0726 0.7837 0.6970; Si 0.0749 0.1190 0.7033; V 0.4425 0.7303 0.7103; Si 0.4189 0.0330 0.7160; Si 0.4351 0.4131 0.7166; Si 0.7723 0.4610 0.7239; V 0.7779 0.1343 0.7200; Si 0.7826 0.8006 0.7280"}, "run_times": ["rev-vdW-DF2 relaxation of a slab, 41 runs (21 to 72 atoms): 45 to 429 s each on 16 vCPUs (AMD EPYC, Intel Xeon).", "rev-vdW-DF2 single point, with a search for lower electronic states, 41 runs (21 to 72 atoms): 75 to 2,118 s each on 16 vCPUs (AMD EPYC, Intel Xeon).", "r²SCAN+rVV10 single point, with a search for lower electronic states, 36 runs (21 to 72 atoms): 111 to 6,957 s each on 16 vCPUs (AMD EPYC, Intel Xeon).", "optB88-vdW single point, with a search for lower electronic states, 36 runs (21 to 72 atoms): 20 to 457 s each on 16 vCPUs (AMD EPYC, Intel Xeon).", "RPBE single point, with a search for lower electronic states, 36 runs (21 to 72 atoms): 17 to 1,909 s each on 16 vCPUs (AMD EPYC, Intel Xeon)."]}